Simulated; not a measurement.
{"formula": "Zr7Co2Se2", "space_group": "Imm2", "property": "orbital make-up of the electronic states", "method": {"name": "r²SCAN, with Löwdin's projections of the states", "program": "our DFT code", "known_error": "In our tests on 61 crystals, our DFT code and VASP agreed within 0.05 eV on a centre and 1 point on a share nine times in ten, but another choice of orbitals often changes a share by 10 to 60% of itself, and typically moves a centre by 0.1 eV, or by 0.3 for an early metal's d and 0.7 for a metal's p."}, "notes": ["Our DFT code projects the states on free atoms' orbitals, made orthogonal by Löwdin's method, and our own script averages over energy, so counts and shares are approximate.", "A shell's centre is the mean energy of the middle 80% of its filled states, over all its element's atoms, and its marks are the means around their 10% and 90% points. Its count includes its share of the bonds, so a formally empty shell has one too.", "Energies are from the Fermi level, and states are counted down to −12 eV, or −17 for Zr 4d and Se 4p. A shell may have gaps between its marks, so its centre is a mean and needn't be a level. Weight in a distant band can pull a mark far out, and the centre too.", "Densities of states are of both spins, and are converged to about 5%, except beside narrow peaks and in dips. Those at the Fermi level are averaged over about 0.1 eV, so beside a steep edge they take in its tail.", "The rest of the states lies in shells that aren't named, such as most elements' outer s, or in no orbital, as between the atoms. Most metals' empty p shells aren't projected on, so their neighbours' counts and shares take in part of that weight.", "These states are calculated without spin–orbit coupling, which would split Se 4p."], "caution": "The crystal's structure or ground state is in some doubt; see the notes after the results.", "values": {"filled_shells": {"Zr 4d": {"electrons_per_atom": 3.1, "centre_eV": -1.93, "lower_mark_eV": -4.8, "upper_mark_eV": -0.3}, "Co 3d": {"electrons_per_atom": 7.8, "centre_eV": -2.15, "lower_mark_eV": -2.9, "upper_mark_eV": -1.0}, "Se 4p": {"electrons_per_atom": 4.5, "centre_eV": -5.24, "lower_mark_eV": -6.4, "upper_mark_eV": -2.9}}, "states_at_the_fermi_level_per_eV_per_atom": 0.9, "mean_states_per_eV_per_atom_in_ranges_from_the_fermi_level": {"−1.5 to 0 eV": 0.87, "−0.3 to 0 eV": 0.85, "0 to 0.3 eV": 0.86, "0 to 1.5 eV": 0.83}, "shares_at_the_fermi_level_percent": {"Zr 4d": 72, "Co 3d": 17, "Se 4p": 1, "the rest": 10}, "states_at_the_fermi_level_per_eV_per_atom_of_its_element": {"Zr 4d": 1.02, "Co 3d": 0.83, "Se 4p": 0.073}}, "structure": {"cell": {"a": 3.509, "b": 14.027, "c": 8.75}, "sites": [["Zr", "2a", 0, 0, 0], ["Zr", "4d", 0, 0.1282, 0.4199], ["Zr", "4d", 0, 0.3175, 0.6251], ["Zr", "4d", 0, 0.3543, 0.2621], ["Co", "4d", 0, 0.2406, 0.9346], ["Se", "2a", 0, 0, 0.67], ["Se", "2b", 0, 0.5, 0.7588]], "relaxed_in": "r²SCAN", "starting_structure": "a guess, made by putting other elements into another crystal's structure, and relaxing or resizing it with learned potentials"}, "ground_state": {"method": "r²SCAN", "program": "our DFT code", "energy_above_hull_meV_per_atom": 9, "magnetic_order": "antiferromagnetic", "kind_of_order_is_decided_in_this_method": false}, "notes_on_the_results": {"notes": ["Within 1.5 eV of the Fermi level the density of states, per eV and atom and averaged over about 0.1 eV, is highest (1.07) at −1.20 eV. Within 1.5 eV of the Fermi level it is lowest (0.65) at +1.25 eV.", "The remaining notes are on the crystal's structure and ground state.", "The magnetic order is undecided, since the lowest states are too close to rank with confidence. DFT often gives a metal weak moments that the real one lacks, so this one's may not be real."]}, "run_times": {"this_property": ["Our DFT code, r²SCAN single point with density of states (22 atoms, 5×5×5 k-mesh, 810-point k-mesh for the density of states, spin-polarised): 10 min on 16 vCPUs (AMD EPYC)."]}}